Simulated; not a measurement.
{"property": "how strain changes a point defect's energies", "host": "germanium", "formula": "Ge", "defect": "Bi on a site of Ge paired with an interstitial F", "symbol": "Bi_Ge–F_i", "method": "Plane-wave PAW DFT, in a supercell of 256 sites with one k-point away from Γ, Gaussian smearing of 0.01 eV and no symmetry, at 0 K and without vibrations, dispersion or spin–orbit coupling. Each charge starts from its own lowest site, structure and spin, which a search of many sites, rebonded shapes and random moves had found in r²SCAN and HSE06, without strain and with an older build. HSE06 relaxed the atoms to 0.005 eV/Å without strain, and to 0.01 at each strain of the series. DD-r²SCAN and r²SCAN each moved the atoms again, without strain. Each method has its own lattice and elastic constants, and its cutoff's middle is 510 eV in HSE06, 570 eV in DD-r²SCAN and 570 eV in r²SCAN. DD-r²SCAN is a dielectric-dependent global hybrid on r²SCAN, whose 5.8% of exact exchange is the inverse of r²SCAN's optical permittivity. Each relaxed cell was searched for lower electronic states. A strained one starts from the unstrained structure and magnetic order, so another form may come lower under strain. Dipoles come from the stress less the perfect supercell's, averaged over the defect's own symmetry.", "known_error": "Against measurements, and as a share of their mean size, HSE06 missed the volumes of 12 dopants in Si, Ge, GaAs and diamond by 20% on average, the pressure shifts of 16 levels in Si, Ge, GaAs and InP by 19%, and the traceless dipoles of 6 defects in Si and diamond by 26%, with every clear sign right. Most of those levels' shifts are largely the band's own. No other host was checked, and so no oxide or nitride.", "definitions": "Strain and stress are positive in tension. The conventional cell's a lies along x and its b in the plane of x and y, and tensors are listed as xx, yy, zz, yz, xz and xy. The elastic dipole is minus the formation energy's slope in the strain, with the atoms' chemical potentials fixed. The relaxation volume is that energy's slope in the pressure, where 1 Å³ is 6.24 meV/GPa. It's the crystal's change of volume at a fixed number of sites. An atom's listed neighbours are only its nearest, and may leave out bonds that are over about a tenth longer. Germanium's gap and conduction edge are taken at L, as in the real crystal, though a method can put Γ lower. Under biaxial strain the crystal is a film on the named plane with a free face, and under uniaxial stress a bar along the named direction with free sides, both by linear elasticity. Slopes are for the printed orientation under each equivalent plane or direction. The series takes at each sign the one that lowers the energy most, as if the defect could turn.", "notes": ["In this host relaxation volumes, and the slopes that follow from them, depend on the supercell's size. In r²SCAN a larger supercell changed 9 of 13 tested states' relaxation volumes in this host by 12 to 36%."], "host_crystal": {"space_group": "Fd-3m", "a_b_c_Å": {"HSE06": [5.686, 5.686, 5.686], "DD-r²SCAN": [5.667, 5.667, 5.667], "r²SCAN": [5.676, 5.676, 5.676]}, "volume_per_atom_Å3": {"HSE06": 22.98, "DD-r²SCAN": 22.75, "r²SCAN": 22.86}, "bulk_modulus_GPa": {"HSE06": 72, "DD-r²SCAN": 74, "r²SCAN": 72}, "elastic_constants_in_HSE06_GPa": {"C11": 128, "C12": 44, "C44": 68}, "band_gap_eV": {"HSE06": 0.74, "DD-r²SCAN": 0.67, "r²SCAN": 0.43}, "gap_under_pressure_meV_per_GPa": {"HSE06": 51.2, "DD-r²SCAN": 48.4, "r²SCAN": 46.5}}, "states": [{"charge": 0, "net_spin_μB": 0, "structure_in_HSE06": {"point_group_within_0.04_Å": "3m", "in_words": "One Bi has 3 Ge at 2.69 Å and 1 Ge at 2.85 Å, and lies on a site of Ge, which in the perfect crystal has 4 neighbours at a mean 2.46 Å. One F lies between the sites, with 1 Ge at 1.93 Å. The host's other largest moves are Ge by 0.53 Å.", "nearest_atoms_Å": ["Bi -1.38 -1.38 1.38", "F 1.38 1.38 -1.38", "Ge 0.27 0.27 -0.27", "Ge 0.04 -2.99 2.99", "Ge -2.99 -2.99 -0.04", "Ge -2.99 0.04 2.99"]}, "Bader_charges_and_volumes_in_HSE06": "Bi -0.01 e and 33.5 Å³; F -0.85 e and 10.9 Å³", "elastic_dipole_eV": {"HSE06": [10.9, 10.9, 10.9, -0.5, -0.5, 0.5], "DD-r²SCAN": [11.4, 11.4, 11.4, -0.4, -0.4, 0.4], "r²SCAN": [11.2, 11.2, 11.2, -0.4, -0.4, 0.4]}, "relaxation_volume_Å3": {"HSE06": 24.1, "DD-r²SCAN": 24.7, "r²SCAN": 25.0}, "slopes_of_the_formation_energy": {"meV_per_%_of_biaxial_strain": {"(0 0 1), (0 1 0), (1 0 0)": {"HSE06": -142, "DD-r²SCAN": -148, "r²SCAN": -146}}, "meV_per_%_of_strain_under_uniaxial_stress": {"[1 1 0], [1 0 -1], [0 1 -1]": {"HSE06": -74, "DD-r²SCAN": -77, "r²SCAN": -76}, "[1 -1 0], [0 1 1], [1 0 1]": {"HSE06": -65, "DD-r²SCAN": -68, "r²SCAN": -67}}}}], "agreement_of_the_methods": "Each of the defect's volumes and slopes has 3 methods. Of the 4 that aren't close to zero, they agree on every sign, and their range is a median 4% of the largest size.", "series_in_HSE06": {"hydrostatic_pressure": {"volume_change_%": [-1.5, 0.0, 1.5], "pressure_GPa": [1.12, 0.0, -1.04], "band_gap_eV": [0.796, 0.74, 0.686], "charge_0": {"change_in_formation_energy_meV": [166, 0, -160], "mean_distance_from_Bi_to_its_4_nearest_Ge_Å": [2.714, 2.728, 2.742], "mean_distance_from_F_to_its_1_nearest_Ge_Å": [1.932, 1.928, 1.928]}}, "biaxial_strain_on_(0 0 1)_unless_another_is_named": {"strain_%": [-2.0, -1.0, 0.0, 1.0, 2.0], "stress_GPa": [-3.05, -1.47, 0.0, 1.36, 2.62], "volume_change_per_unit_strain": 1.3, "band_gap_eV": [0.714, 0.735, 0.74, 0.598, 0.45], "charge_0": {"change_in_formation_energy_meV": [290, 144, 0, -140, -277], "mean_distance_from_Bi_to_its_4_nearest_Ge_Å": [2.703, 2.716, 2.728, 2.74, 2.754], "mean_distance_from_F_to_its_1_nearest_Ge_Å": [1.935, 1.929, 1.928, 1.926, 1.921]}}, "uniaxial_stress_along_[1 1 0]_unless_another_is_named": {"strain_%": [-1.0, 0.0, 1.0], "stress_GPa": [-1.42, 0.0, 1.35], "volume_change_per_unit_strain": 0.64, "band_gap_eV": [0.639, 0.74, 0.615], "charge_0": {"direction": ["[1 -1 0]", null, "[1 1 0]"], "change_in_formation_energy_meV": [64, 0, -74], "mean_distance_from_Bi_to_its_4_nearest_Ge_Å": [2.723, 2.728, 2.736], "mean_distance_from_F_to_its_1_nearest_Ge_Å": [1.929, 1.928, 1.927]}}}, "run_times": ["HSE06 relaxation and search for lower states of the perfect supercell, in the DFT code (256 atoms): 115 s on one H200.", "HSE06 relaxation and search for lower states, in the DFT code (257 atoms): 135 s on one H100.", "HSE06 relaxations and searches for lower states under strain of the perfect supercell, in the DFT code (256 atoms): 223 s on one H100.", "HSE06 relaxations and searches for lower states under strain of the perfect supercell, in the DFT code, 3 runs (256 atoms): 217 to 415 s each on one H200.", "HSE06 relaxations and searches for lower states under strain, in the DFT code (257 atoms): 1,044 s on one H100.", "DD-r²SCAN relaxation and search for lower states of the perfect supercell, in the DFT code (256 atoms): 132 s on one H200.", "DD-r²SCAN relaxation and search for lower states, in the DFT code (257 atoms): 162 s on one H100.", "r²SCAN relaxation and search for lower states of the perfect supercell, in the DFT code (256 atoms): 295 s on 32 vCPUs (AMD EPYC).", "r²SCAN relaxation and search for lower states, in the DFT code (257 atoms): 858 s on 32 vCPUs (AMD EPYC 9755)."]}